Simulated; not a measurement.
{"material": "amorphous Si₇₁Sc₁₆Mg₁₃ oxide", "family": "silicate, aluminate and oxynitride glasses", "design": {"Al": 0, "Mg": 13, "Sr": 0, "La": 0, "Y": 0, "Sc": 16, "Ta": 0, "Ti": 0, "nitrogen": 0}, "nominal_atomic_percent": {"Si": 25.45, "Sc": 5.74, "Mg": 4.66, "O": 64.16}, "method": "One small cell of this glass, which a learned potential quenched from the melt. r²SCAN in the DFT code relaxed the atoms without spin, in a cell whose volume the potential had set, and HSE06 was run on the result. A gap lies between a cell's highest filled and lowest empty levels at Γ, so tail and defect states count. The formation energy is from the elements' crystals and O₂ and N₂ molecules, with no correction. The quench is many orders of magnitude faster than any real melt's, and the glass has no hydrogen or pores, so a deposited film may be denser or lighter. This composition may crystallise or unmix when it is really melted.", "check_against_measurements": "None of these values has been checked against measurements.", "atoms_in_the_cell": {"Mg": 4, "O": 52, "Sc": 4, "Si": 21}, "shows_crystalline_order": false, "formation_energy_ev_per_atom": -3.008, "r2scan_gap_ev": 4.457, "hse06_gap_ev": 5.779, "relaxation": {"converged": true, "steps": 15, "energy_change_ev": -0.262, "largest_force_left_ev_per_angstrom": 0.036}, "structure_from_the_learned_potential": {"cubic_cell_side_angstrom": 10.467, "positions_angstrom": {"Mg": [[8.444, 5.887, 0.928], [7.26, 8.469, 2.012], [1.877, 10.207, 9.724], [9.833, 8.146, 0.158]], "O": [[0.224, 1.881, 1.521], [4.446, 5.556, 0.182], [3.303, 3.211, 10.033], [0.103, 7.061, 7.588], [4.103, 3.23, 7.557], [5.248, 0.775, 7.442], [5.446, 9.446, 2.114], [1.095, 8.308, 9.844], [7.72, 8.979, 3.737], [0.022, 0.498, 9.754], [6.0, 3.306, 10.001], [5.997, 0.208, 10.437], [2.687, 7.242, 8.031], [3.653, 5.457, 3.412], [9.946, 3.125, 9.785], [1.519, 1.756, 3.827], [7.979, 6.723, 7.292], [9.18, 6.477, 9.707], [8.688, 9.651, 6.136], [6.934, 1.906, 3.118], [1.059, 9.498, 7.647], [8.224, 4.327, 2.091], [3.701, 8.12, 3.336], [2.802, 1.107, 8.407], [8.267, 1.425, 0.346], [10.223, 8.647, 4.132], [7.059, 1.628, 5.846], [3.65, 0.314, 3.425], [0.11, 3.915, 3.173], [3.728, 9.275, 7.05], [8.459, 3.441, 4.584], [9.651, 7.249, 1.871], [2.348, 3.508, 2.079], [8.206, 9.247, 0.428], [6.347, 6.276, 9.16], [1.378, 6.778, 3.458], [3.025, 1.056, 5.863], [9.336, 5.97, 4.032], [3.874, 2.885, 4.133], [6.69, 6.735, 1.225], [6.364, 4.656, 7.039], [9.058, 0.787, 4.207], [4.881, 3.623, 1.781], [7.858, 0.019, 8.517], [9.865, 2.019, 7.357], [5.412, 9.574, 4.915], [4.966, 8.196, 10.334], [1.489, 3.439, 8.118], [5.298, 7.182, 6.986], [9.603, 4.66, 7.743], [3.381, 10.238, 0.42], [3.095, 7.017, 5.53]], "Sc": [[5.989, 2.827, 7.586], [6.646, 10.174, 6.372], [6.947, 2.822, 1.444], [9.782, 0.108, 7.659]], "Si": [[8.947, 9.618, 4.5], [1.243, 7.99, 8.259], [6.463, 6.161, 7.551], [9.103, 4.439, 3.503], [3.68, 3.928, 2.909], [7.576, 0.032, 10.103], [10.337, 3.302, 8.183], [5.594, 6.717, 0.032], [9.911, 1.73, 0.128], [3.741, 7.656, 6.868], [9.3, 6.21, 8.113], [4.625, 3.939, 0.136], [2.927, 6.837, 3.927], [10.264, 7.185, 3.386], [3.039, 1.485, 4.326], [4.594, 9.469, 3.548], [2.903, 2.797, 8.502], [3.696, 0.41, 7.171], [1.032, 2.731, 2.64], [4.822, 9.671, 0.565], [7.861, 1.915, 4.446]]}}, "structure_relaxed_by_dft": {"cubic_cell_side_angstrom": 10.467, "positions_angstrom": {"Mg": [[8.394, 5.915, 0.911], [7.208, 8.523, 2.234], [1.944, 10.237, 9.689], [9.865, 8.159, 0.28]], "O": [[0.215, 1.933, 1.603], [4.422, 5.683, 0.285], [3.441, 3.328, 9.914], [0.014, 7.244, 7.603], [4.036, 3.233, 7.304], [5.358, 0.782, 7.194], [5.357, 9.395, 2.103], [1.092, 8.352, 9.885], [7.564, 9.13, 4.052], [0.19, 0.65, 9.769], [6.096, 3.564, 10.169], [6.131, 0.236, 0.042], [2.621, 7.23, 8.025], [3.615, 5.377, 3.574], [10.032, 3.259, 9.87], [1.466, 1.808, 3.941], [7.939, 6.71, 7.307], [9.15, 6.566, 9.733], [8.735, 9.765, 6.182], [7.017, 1.723, 2.867], [1.145, 9.58, 7.71], [8.233, 4.33, 2.063], [3.46, 8.022, 3.134], [2.976, 1.138, 8.399], [8.374, 1.484, 0.33], [10.133, 8.564, 4.148], [6.954, 1.444, 5.46], [3.435, 0.243, 3.308], [0.082, 3.953, 3.268], [3.845, 9.243, 7.21], [8.349, 3.343, 4.496], [9.654, 7.149, 1.942], [2.33, 3.495, 2.172], [8.307, 9.32, 0.784], [6.355, 6.184, 9.212], [1.282, 6.619, 3.633], [3.036, 0.903, 5.831], [9.188, 5.93, 4.107], [3.923, 2.762, 4.154], [6.695, 6.838, 1.265], [6.403, 4.612, 6.998], [9.175, 0.74, 4.087], [4.839, 3.66, 1.832], [8.136, 10.222, 8.751], [9.772, 2.108, 7.461], [5.097, 9.365, 4.805], [5.068, 8.267, 10.225], [1.515, 3.399, 8.127], [5.257, 7.072, 7.042], [9.685, 4.765, 7.789], [3.464, 10.297, 0.359], [3.126, 7.13, 5.519]], "Sc": [[5.807, 2.811, 6.675], [6.574, 9.963, 5.953], [7.012, 2.832, 1.31], [9.822, 0.169, 7.74]], "Si": [[8.995, 9.637, 4.582], [1.227, 8.056, 8.297], [6.456, 6.093, 7.6], [9.034, 4.42, 3.51], [3.68, 3.88, 2.976], [7.729, 10.459, 10.268], [10.357, 3.375, 8.244], [5.62, 6.778, 0.053], [10.002, 1.827, 0.149], [3.736, 7.644, 6.925], [9.288, 6.3, 8.144], [4.66, 4.076, 0.198], [2.854, 6.778, 3.971], [10.201, 7.076, 3.461], [2.982, 1.404, 4.321], [4.336, 9.367, 3.407], [2.985, 2.828, 8.428], [3.789, 0.38, 7.16], [0.996, 2.767, 2.73], [4.894, 9.711, 0.509], [7.91, 1.79, 4.191]]}}, "run_times": ["a learned potential's quench at 7 K/ps in LAMMPS, 4 melts to a run, 4 runs (399 to 402 atoms): 3,317 to 3,992 s each on 4 vCPUs (AMD EPYC, Intel Xeon).", "a learned potential's quench of 6 small cells in LAMMPS (78 atoms): 178 s on 4 vCPUs (AMD EPYC).", "r²SCAN relaxation, 6 runs (78 to 81 atoms): 31 to 100 s each on 16 vCPUs (Intel Xeon).", "r²SCAN single point, 6 runs (78 to 81 atoms): 7 to 12 s each on 16 vCPUs (Intel Xeon).", "HSE06 single point, 6 runs (78 to 81 atoms): 16 to 39 s each on 16 vCPUs (Intel Xeon)."]}